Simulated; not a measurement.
{"formula": "KNaCmTaO5", "space_group": "P4/nmm", "property": "Bader charges", "method": {"name": "r²SCAN, with Bader's analysis of the density", "program": "our DFT code", "known_error": "In our tests on over 100 crystals, our DFT code's and VASP's mean charges of an element differed by 0.01 e in the median, and by about 0.3 e at most, in perchlorates, where our DFT code's match a calculation with all the electrons."}, "notes": ["Sites are numbered by element in the order of the structure's list, and are given only where an element's atoms differ by 0.05 e or more.", "A Bader charge is not an oxidation state: in a salt it's usually smaller, and in an alloy it also counts how the atoms share the space.", "Our own script averages the atoms' charges, and gives any maximum of the density on a bond between two like atoms of a non-metal or metalloid to those atoms.", "The values leave out spin–orbit coupling.", "The remaining notes are on the crystal's structure and ground state.", "Nearly all the compounds of Cm from which the hull is built are copies of like elements' compounds, so a missing competing phase is likelier than usual.", "In a wide-gap oxide of Ti, V, Nb, Ta, Mo or W, the gap in r²SCAN is typically 0 to 15% below the measured edge of absorption, by our tests.", "With spin–orbit coupling a gap in r²SCAN is usually too narrow, so it needn't be nearer the real one than the gap without.", "r²SCAN can choose the wrong magnetic order, or give one to a crystal that really has none."], "structure": {"origin_choice": 2, "cell": {"a": 5.725, "c": 8.227}, "sites": [["K", "2a", 0.75, 0.25, 0], ["Na", "2c", 0.25, 0.25, 0.2418], ["Cm", "2b", 0.75, 0.25, 0.5], ["Ta", "2c", 0.25, 0.25, 0.7423], ["O", "2c", 0.25, 0.25, 0.966], ["O", "8j", 0.0195, 0.0195, 0.6716]], "relaxed_in": "r²SCAN", "starting_structure": "a guess, made by putting other elements into another crystal's structure, with its cell estimated from like compounds, by learned potentials and a fit to DFT's volumes"}, "values": {"mean_charges_e": {"K": 0.85, "Na": 0.87, "Cm": 2.16, "Ta": 2.83, "O": -1.34}, "charges_of_unlike_sites_e": {"O1": -1.3, "O2": -1.35}, "mean_basin_volumes_Å3": {"K": 20.0, "Na": 8.1, "Cm": 16.9, "Ta": 10.5, "O": 15.9}}, "ground_state": {"method": "r²SCAN", "program": "our DFT code", "energy_above_hull_meV_per_atom": 0, "magnetic_order": "antiferromagnetic"}, "run_times": {"this_property": ["Our DFT code, r²SCAN single point with Bader charges (18 atoms, 150 k-points, spin-polarised): 2.3 min on 4 vCPUs (Intel Xeon)."]}}